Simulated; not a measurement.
{"series": "Thermal ALD on Mo(321) from MoO2Br2", "what_changes": "the co-reactant", "about": "These values are gathered from the members' own records, and the series may have further members that aren't given here. A pair of members is compared in the methods that have both. The methods disagree on it if two put it in opposite orders, each by more than any stated margin, and it's otherwise too close to tell if one is within that margin. Signs are counted likewise. A percentage is null where the mean size is within the margin. Agreement between methods doesn't show that they're right.", "quantities": [{"quantity": "the lowest temperature at which the film grows, limited or not, in K", "methods_and_checks": ["Our own mean-field simulations of thermal ALD on one face of the film, every 25 °C from 50 to 650 °C, with rate constants from plane-wave DFT: rev-vdW-DF2's structures and vibrations, and each functional's single points. Doses are 10 Pa of the precursor for 2 s and 100 Pa of each co-reactant for 10 s. optB88-vdW is close kin to rev-vdW-DF2, and RPBE has no dispersion, which can give a molecule a false barrier to landing. The model has only the film's own surface and buries free carbon only where a quantity says so, so it can miss the decomposition that ends a real window. It assumes that by-products never return, so that an uphill cycle can run, that a dose of Si or B limits itself, and that just one layer of a compound film can react in a cycle, and mixes freely. It also assumes that H and a co-reactant's own species don't crowd the precursor's, though in DFT's layers they do. Many windows rest on that, so a note gives rev-vdW-DF2's value with shared crowding where it differs. Each cycle has its own list of steps, whose choice can change a carbon-bearing precursor's growth hundreds of times, and decide whether there is any. A full layer can jam, since a step's products need their whole size in it, which can give a false lack of growth. Growth can be very sensitive to those sizes: making one residue 7% smaller cut one cycle's a hundredfold, and giving fragments that differ only in H their own sizes, in place of one, moved some onsets by over 200 K, in several functionals alike. Growth counts as the film's where it's near its composition, the precursor doesn't go on depositing with its residues, and no one foreign solid stays favoured, with over one atom a nm² of its foreign elements on the face, through all the doses (in unlimited growth, the precursor's) of the last cycle, or of most of the last ones where they swing. One usually is after some dose, so a real film may be impure. Growth doesn't count as self-limited where a longer dose of the precursor, or of a co-reactant with Al or Zn, was found to raise the deposit steeply, to several layers. All four functionals put every checked deposition from a halide, a carbonyl or RuO4 too far uphill, by about half of its enthalpy's mean size, so a lack of growth, or etching, may be false even where they agree. This model missed our pass mark against published processes (70% of each outcome right, and temperatures within 50 K, better than guessing their median and 75% in order). So did an earlier version, whose cases guided its changes. It ran at its own doses, on flat faces, and is fitted to no case, but wasn't built blind to any. Growth counted, self-limited or not, at any temperature that the paper tried, unless one foreign solid stayed favoured. The figures are rev-vdW-DF2's. Its new cases are too few for a pass. Of 6 processes that grew the metal, it grew it in 3, but all of those are just old cases with one more dose. In 6 that grew an oxide or a nitride, it grew no metal, but nothing else either. For 7 precursors, its temperatures of decomposition were a mean 219 K from the published ones (42% of the absolute temperature; +162 K with its sign), or 120 K (23%; +40 K) if their carbon can become graphite, against 85 K for guessing their median. Many of the published ones are only upper bounds, and one is disputed. On the old cases, which are no test of the changes, it grew the metal in 19 of the 24 that did (RPBE in 4, and rev-vdW-DF2 in 2 if every adsorbate crowds every other), and wrongly in 3 of the 11 that didn't. It was off by 78 K (16%; +58 K) in 18 lowest reported temperatures of growth, against 47 K for guessing, and by 267 K (50%; +255 K) in 8 of decomposition, or 126 K (24%; +37 K) with graphite, against 86 K. Temperatures outside 50 to 650 °C count as those ends, and without graphite 9 of the 15 precursors didn't decompose below 650 °C. Most of the processes that grew the metal burn the ligands of Ru, Rh or Ir, and none confirms the model's growth from a chloride, or of a silicide or an aluminide. The model also missed our pass mark on published processes for Co, Cu, Ni, Pt, W and four nitrides, with no silicide or aluminide among them. They were listed beforehand, but the model was then changed after runs on closely related cycles, and a few weren't calculated. In rev-vdW-DF2 it grew the metal in 13 of 15 that did (7 if every adsorbate crowds every other, and 4 in RPBE), though two of those were only a Cu precursor's own decomposition. The count stayed at 13 until more of nitrogen's steps were added, which made it 14, but that came after these results had been seen, so the gain is no test. It grew the metal in just 2 of 12 more that had been set aside as poorer tests. It grew a conducting nitride in 2 of 10 that did, and only from 450 °C. Of 28 that gave an oxide, another nitride or nothing, it wrongly grew the conductor in 11 (4 with that crowding), and nothing in 14. With O₂ or O₃ as the only co-reactant, all 12 processes of Co, Cu, Ni and W really gave oxides, but it gave the metal in 7. It was off by a mean 122 K (23% of the absolute temperature; +89 K with its sign) in 11 lowest reported temperatures of growth, most of all on the nitrides, against 79 K for guessing their median. In 11 temperatures of decomposition, many only bounds and none on Cu or Ni, it was off by 264 K (51%; +264 K), or 135 K (26%; +84 K) with graphite, against 66 K. Those figures count as 650 °C the 2 that didn't grow below that, and the 7 that didn't decompose (1 with graphite)."], "members": [{"member": "Al(CH3)3", "note": "None up to 923 K in rev-vdW-DF2, r²SCAN+rVV10, optB88-vdW and RPBE. The cycles already deposit from 523 K in rev-vdW-DF2 (solid C), 498 K in optB88-vdW (solid C) and 873 K in RPBE (solid Al2O3), and only the favouring of that solid keeps this from counting. How much of it would form wasn't calculated. In the model all sites are alike, and each fragment and top has the best place that was found, so on this face every site can act as the step's edge, and the terraces have no paths of their own. In rev-vdW-DF2 at 75 to 100 °C the cycles leave over 1.5 units of adsorbed oxide on each nm². It's crowded by its footprint, a rough rule on which the growth can depend strongly. Near or below the simulated amounts of C* and O*, DFT's layers rebuild the face or react, so their saturation is unsure, and a real face may go on reacting."}, {"member": "B2H6", "note": "None up to 923 K in rev-vdW-DF2, r²SCAN+rVV10, optB88-vdW and RPBE. In the model all sites are alike, and each fragment and top has the best place that was found, so on this face every site can act as the step's edge, and the terraces have no paths of their own. In rev-vdW-DF2 at 75 to 100 °C the cycles leave over 1.5 units of adsorbed oxide on each nm². It's crowded by its footprint, a rough rule on which the growth can depend strongly. Near or below the simulated amounts of B* and O*, DFT's layers rebuild the face or react, so their saturation is unsure, and a real face may go on reacting."}, {"member": "CH3OH", "note": "None up to 923 K in rev-vdW-DF2, r²SCAN+rVV10, optB88-vdW and RPBE. In the model all sites are alike, and each fragment and top has the best place that was found, so on this face every site can act as the step's edge, and the terraces have no paths of their own. Near or below the simulated amounts of O*, DFT's layers rebuild the face or react, so their saturation is unsure, and a real face may go on reacting."}, {"member": "H2", "note": "None up to 923 K in optB88-vdW and RPBE. The cycles already deposit from 798 K in rev-vdW-DF2 (solid MoO2) and 798 K in r²SCAN+rVV10 (solid MoO2), and only the favouring of that solid keeps this from counting. How much of it would form wasn't calculated. In the model all sites are alike, and each fragment and top has the best place that was found, so on this face every site can act as the step's edge, and the terraces have no paths of their own. MoOBr2 leaves as fast as its vapour pressure in the model allows at 375 °C in r²SCAN+rVV10. That rate is an upper bound, and the pressure can be several powers of ten off, so any etching, onset or end of growth there is unsure. Near or below the simulated amounts of O*, DFT's layers rebuild the face or react, so their saturation is unsure, and a real face may go on reacting.", "rev-vdW-DF2": 873.0, "r²SCAN+rVV10": 923.0}, {"member": "H2O", "note": "None up to 923 K in rev-vdW-DF2, r²SCAN+rVV10, optB88-vdW and RPBE. In the model all sites are alike, and each fragment and top has the best place that was found, so on this face every site can act as the step's edge, and the terraces have no paths of their own. Near or below the simulated amounts of O*, DFT's layers rebuild the face or react, so their saturation is unsure, and a real face may go on reacting."}, {"member": "HCOOH", "note": "None up to 923 K in rev-vdW-DF2, r²SCAN+rVV10, optB88-vdW and RPBE. In the model all sites are alike, and each fragment and top has the best place that was found, so on this face every site can act as the step's edge, and the terraces have no paths of their own. Near or below the simulated amounts of O*, DFT's layers rebuild the face or react, so their saturation is unsure, and a real face may go on reacting."}, {"member": "N2H4", "note": "None up to 923 K in rev-vdW-DF2, r²SCAN+rVV10, optB88-vdW and RPBE. In the model all sites are alike, and each fragment and top has the best place that was found, so on this face every site can act as the step's edge, and the terraces have no paths of their own. Near or below the simulated amounts of N* and O*, DFT's layers rebuild the face or react, so their saturation is unsure, and a real face may go on reacting."}, {"member": "NH3", "note": "None up to 923 K in rev-vdW-DF2, r²SCAN+rVV10, optB88-vdW and RPBE. In the model all sites are alike, and each fragment and top has the best place that was found, so on this face every site can act as the step's edge, and the terraces have no paths of their own. Near or below the simulated amounts of N* and O*, DFT's layers rebuild the face or react, so their saturation is unsure, and a real face may go on reacting."}, {"member": "O2", "note": "None up to 923 K in rev-vdW-DF2, r²SCAN+rVV10, optB88-vdW and RPBE. In the model all sites are alike, and each fragment and top has the best place that was found, so on this face every site can act as the step's edge, and the terraces have no paths of their own. Near or below the simulated amounts of O*, DFT's layers rebuild the face or react, so their saturation is unsure, and a real face may go on reacting."}, {"member": "O2 and then H2", "note": "None up to 923 K in optB88-vdW and RPBE. With shared crowding, none. The cycles already deposit from 848 K in rev-vdW-DF2 (solid MoO2) and 823 K in r²SCAN+rVV10 (solid MoO2), and only the favouring of that solid keeps this from counting. How much of it would form wasn't calculated. In the model all sites are alike, and each fragment and top has the best place that was found, so on this face every site can act as the step's edge, and the terraces have no paths of their own. MoO3 leaves as fast as its vapour pressure in the model allows at 350 °C in RPBE. That rate is an upper bound, and the pressure can be several powers of ten off, so any etching, onset or end of growth there is unsure. Up to 400 °C the film is etched as MoO3 in only some functionals (350 °C in RPBE), so that may be their error. At 350 °C that gas's vapour pressure is about 1e-16 Pa in rev-vdW-DF2, 1e-20 Pa in r²SCAN+rVV10, 1e-17 Pa in optB88-vdW and 1e-5 Pa in RPBE. Near or below the simulated amounts of O*, DFT's layers rebuild the face or react, so their saturation is unsure, and a real face may go on reacting.", "rev-vdW-DF2": 873.0, "r²SCAN+rVV10": 923.0}, {"member": "Si2H6", "note": "None up to 923 K in rev-vdW-DF2, r²SCAN+rVV10 and optB88-vdW. The cycles already deposit from 848 K in rev-vdW-DF2 (solid SiO2), 873 K in optB88-vdW (solid SiO2) and 723 K in RPBE (solid SiO2), and only the favouring of that solid keeps this from counting. How much of it would form wasn't calculated. In the model all sites are alike, and each fragment and top has the best place that was found, so on this face every site can act as the step's edge, and the terraces have no paths of their own. MoO3 or SiO leaves as fast as its vapour pressure in the model allows at 550 to 650 °C in rev-vdW-DF2; 550 to 650 °C in optB88-vdW; 425 to 525 °C in RPBE. That rate is an upper bound, and the pressure can be several powers of ten off, so any etching, onset or end of growth there is unsure. In rev-vdW-DF2 at 100 °C the cycles leave over 1.5 units of adsorbed oxide on each nm². It's crowded by its footprint, a rough rule on which the growth can depend strongly. Near or below the simulated amounts of O*, DFT's layers rebuild the face or react, so their saturation is unsure, and a real face may go on reacting.", "RPBE": 798.0}, {"member": "SiH4", "note": "None up to 923 K in rev-vdW-DF2, r²SCAN+rVV10 and optB88-vdW. The cycles already deposit from 848 K in rev-vdW-DF2 (solid SiO2), 873 K in optB88-vdW (solid SiO2) and 723 K in RPBE (solid SiO2), and only the favouring of that solid keeps this from counting. How much of it would form wasn't calculated. In the model all sites are alike, and each fragment and top has the best place that was found, so on this face every site can act as the step's edge, and the terraces have no paths of their own. MoO3 or SiO leaves as fast as its vapour pressure in the model allows at 550 to 650 °C in rev-vdW-DF2; 550 to 650 °C in optB88-vdW; 425 to 525 °C in RPBE. That rate is an upper bound, and the pressure can be several powers of ten off, so any etching, onset or end of growth there is unsure. In rev-vdW-DF2 at 100 °C the cycles leave over 1.5 units of adsorbed oxide on each nm². It's crowded by its footprint, a rough rule on which the growth can depend strongly. Near or below the simulated amounts of O*, DFT's layers rebuild the face or react, so their saturation is unsure, and a real face may go on reacting.", "RPBE": 798.0}], "agreement": {"margin": 25.0, "all methods but RPBE": {"on_each_member's_sign": {"agree": 2, "disagree": 0}, "on_each_pair's_order": {"agree": 0, "disagree": 0, "too_close_to_tell": 1}}, "all methods": {"on_each_member's_sign": {"agree": 2, "disagree": 0}, "on_each_pair's_order": {"agree": 0, "disagree": 0, "too_close_to_tell": 1}}, "r²SCAN+rVV10 against rev-vdW-DF2": {"on_each_member's_sign": {"agree": 2, "disagree": 0}, "on_each_pair's_order": {"agree": 0, "disagree": 0, "too_close_to_tell": 1}, "mean_difference": 50.0, "mean_absolute_difference_as_percent_of_the_mean_size": 5.7, "mean_absolute_difference_in_changes_between_members_as_percent_of_their_mean_size": null}}}, {"quantity": "the width of the film's window of self-limited growth up to 400 °C, in K (25 for each temperature in it)", "methods_and_checks": ["Our own mean-field simulations of thermal ALD on one face of the film, every 25 °C from 50 to 650 °C, with rate constants from plane-wave DFT: rev-vdW-DF2's structures and vibrations, and each functional's single points. Doses are 10 Pa of the precursor for 2 s and 100 Pa of each co-reactant for 10 s. optB88-vdW is close kin to rev-vdW-DF2, and RPBE has no dispersion, which can give a molecule a false barrier to landing. The model has only the film's own surface and buries free carbon only where a quantity says so, so it can miss the decomposition that ends a real window. It assumes that by-products never return, so that an uphill cycle can run, that a dose of Si or B limits itself, and that just one layer of a compound film can react in a cycle, and mixes freely. It also assumes that H and a co-reactant's own species don't crowd the precursor's, though in DFT's layers they do. Many windows rest on that, so a note gives rev-vdW-DF2's value with shared crowding where it differs. Each cycle has its own list of steps, whose choice can change a carbon-bearing precursor's growth hundreds of times, and decide whether there is any. A full layer can jam, since a step's products need their whole size in it, which can give a false lack of growth. Growth can be very sensitive to those sizes: making one residue 7% smaller cut one cycle's a hundredfold, and giving fragments that differ only in H their own sizes, in place of one, moved some onsets by over 200 K, in several functionals alike. Growth counts as the film's where it's near its composition, the precursor doesn't go on depositing with its residues, and no one foreign solid stays favoured, with over one atom a nm² of its foreign elements on the face, through all the doses (in unlimited growth, the precursor's) of the last cycle, or of most of the last ones where they swing. One usually is after some dose, so a real film may be impure. Growth doesn't count as self-limited where a longer dose of the precursor, or of a co-reactant with Al or Zn, was found to raise the deposit steeply, to several layers. All four functionals put every checked deposition from a halide, a carbonyl or RuO4 too far uphill, by about half of its enthalpy's mean size, so a lack of growth, or etching, may be false even where they agree. This model missed our pass mark against published processes (70% of each outcome right, and temperatures within 50 K, better than guessing their median and 75% in order). So did an earlier version, whose cases guided its changes. It ran at its own doses, on flat faces, and is fitted to no case, but wasn't built blind to any. Growth counted, self-limited or not, at any temperature that the paper tried, unless one foreign solid stayed favoured. The figures are rev-vdW-DF2's. Its new cases are too few for a pass. Of 6 processes that grew the metal, it grew it in 3, but all of those are just old cases with one more dose. In 6 that grew an oxide or a nitride, it grew no metal, but nothing else either. For 7 precursors, its temperatures of decomposition were a mean 219 K from the published ones (42% of the absolute temperature; +162 K with its sign), or 120 K (23%; +40 K) if their carbon can become graphite, against 85 K for guessing their median. Many of the published ones are only upper bounds, and one is disputed. On the old cases, which are no test of the changes, it grew the metal in 19 of the 24 that did (RPBE in 4, and rev-vdW-DF2 in 2 if every adsorbate crowds every other), and wrongly in 3 of the 11 that didn't. It was off by 78 K (16%; +58 K) in 18 lowest reported temperatures of growth, against 47 K for guessing, and by 267 K (50%; +255 K) in 8 of decomposition, or 126 K (24%; +37 K) with graphite, against 86 K. Temperatures outside 50 to 650 °C count as those ends, and without graphite 9 of the 15 precursors didn't decompose below 650 °C. Most of the processes that grew the metal burn the ligands of Ru, Rh or Ir, and none confirms the model's growth from a chloride, or of a silicide or an aluminide. The model also missed our pass mark on published processes for Co, Cu, Ni, Pt, W and four nitrides, with no silicide or aluminide among them. They were listed beforehand, but the model was then changed after runs on closely related cycles, and a few weren't calculated. In rev-vdW-DF2 it grew the metal in 13 of 15 that did (7 if every adsorbate crowds every other, and 4 in RPBE), though two of those were only a Cu precursor's own decomposition. The count stayed at 13 until more of nitrogen's steps were added, which made it 14, but that came after these results had been seen, so the gain is no test. It grew the metal in just 2 of 12 more that had been set aside as poorer tests. It grew a conducting nitride in 2 of 10 that did, and only from 450 °C. Of 28 that gave an oxide, another nitride or nothing, it wrongly grew the conductor in 11 (4 with that crowding), and nothing in 14. With O₂ or O₃ as the only co-reactant, all 12 processes of Co, Cu, Ni and W really gave oxides, but it gave the metal in 7. It was off by a mean 122 K (23% of the absolute temperature; +89 K with its sign) in 11 lowest reported temperatures of growth, most of all on the nitrides, against 79 K for guessing their median. In 11 temperatures of decomposition, many only bounds and none on Cu or Ni, it was off by 264 K (51%; +264 K), or 135 K (26%; +84 K) with graphite, against 66 K. Those figures count as 650 °C the 2 that didn't grow below that, and the 7 that didn't decompose (1 with graphite)."], "members": [{"member": "Al(CH3)3", "note": "In the model all sites are alike, and each fragment and top has the best place that was found, so on this face every site can act as the step's edge, and the terraces have no paths of their own. In rev-vdW-DF2 at 75 to 100 °C the cycles leave over 1.5 units of adsorbed oxide on each nm². It's crowded by its footprint, a rough rule on which the growth can depend strongly. Near or below the simulated amounts of C* and O*, DFT's layers rebuild the face or react, so their saturation is unsure, and a real face may go on reacting.", "rev-vdW-DF2": 0.0, "r²SCAN+rVV10": 0.0, "optB88-vdW": 0.0, "RPBE": 0.0}, {"member": "B2H6", "note": "In the model all sites are alike, and each fragment and top has the best place that was found, so on this face every site can act as the step's edge, and the terraces have no paths of their own. In rev-vdW-DF2 at 75 to 100 °C the cycles leave over 1.5 units of adsorbed oxide on each nm². It's crowded by its footprint, a rough rule on which the growth can depend strongly. Near or below the simulated amounts of B* and O*, DFT's layers rebuild the face or react, so their saturation is unsure, and a real face may go on reacting.", "rev-vdW-DF2": 0.0, "r²SCAN+rVV10": 0.0, "optB88-vdW": 0.0, "RPBE": 0.0}, {"member": "CH3OH", "note": "In the model all sites are alike, and each fragment and top has the best place that was found, so on this face every site can act as the step's edge, and the terraces have no paths of their own. Near or below the simulated amounts of O*, DFT's layers rebuild the face or react, so their saturation is unsure, and a real face may go on reacting.", "rev-vdW-DF2": 0.0, "r²SCAN+rVV10": 0.0, "optB88-vdW": 0.0, "RPBE": 0.0}, {"member": "H2", "note": "In the model all sites are alike, and each fragment and top has the best place that was found, so on this face every site can act as the step's edge, and the terraces have no paths of their own. MoOBr2 leaves as fast as its vapour pressure in the model allows at 375 °C in r²SCAN+rVV10. That rate is an upper bound, and the pressure can be several powers of ten off, so any etching, onset or end of growth there is unsure. Near or below the simulated amounts of O*, DFT's layers rebuild the face or react, so their saturation is unsure, and a real face may go on reacting.", "rev-vdW-DF2": 0.0, "r²SCAN+rVV10": 0.0, "optB88-vdW": 0.0, "RPBE": 0.0}, {"member": "H2O", "note": "In the model all sites are alike, and each fragment and top has the best place that was found, so on this face every site can act as the step's edge, and the terraces have no paths of their own. Near or below the simulated amounts of O*, DFT's layers rebuild the face or react, so their saturation is unsure, and a real face may go on reacting.", "rev-vdW-DF2": 0.0, "r²SCAN+rVV10": 0.0, "optB88-vdW": 0.0, "RPBE": 0.0}, {"member": "HCOOH", "note": "In the model all sites are alike, and each fragment and top has the best place that was found, so on this face every site can act as the step's edge, and the terraces have no paths of their own. Near or below the simulated amounts of O*, DFT's layers rebuild the face or react, so their saturation is unsure, and a real face may go on reacting.", "rev-vdW-DF2": 0.0, "r²SCAN+rVV10": 0.0, "optB88-vdW": 0.0, "RPBE": 0.0}, {"member": "N2H4", "note": "In the model all sites are alike, and each fragment and top has the best place that was found, so on this face every site can act as the step's edge, and the terraces have no paths of their own. Near or below the simulated amounts of N* and O*, DFT's layers rebuild the face or react, so their saturation is unsure, and a real face may go on reacting.", "rev-vdW-DF2": 0.0, "r²SCAN+rVV10": 0.0, "optB88-vdW": 0.0, "RPBE": 0.0}, {"member": "NH3", "note": "In the model all sites are alike, and each fragment and top has the best place that was found, so on this face every site can act as the step's edge, and the terraces have no paths of their own. Near or below the simulated amounts of N* and O*, DFT's layers rebuild the face or react, so their saturation is unsure, and a real face may go on reacting.", "rev-vdW-DF2": 0.0, "r²SCAN+rVV10": 0.0, "optB88-vdW": 0.0, "RPBE": 0.0}, {"member": "O2", "note": "In the model all sites are alike, and each fragment and top has the best place that was found, so on this face every site can act as the step's edge, and the terraces have no paths of their own. Near or below the simulated amounts of O*, DFT's layers rebuild the face or react, so their saturation is unsure, and a real face may go on reacting.", "rev-vdW-DF2": 0.0, "r²SCAN+rVV10": 0.0, "optB88-vdW": 0.0, "RPBE": 0.0}, {"member": "O2 and then H2", "note": "In the model all sites are alike, and each fragment and top has the best place that was found, so on this face every site can act as the step's edge, and the terraces have no paths of their own. MoO3 leaves as fast as its vapour pressure in the model allows at 350 °C in RPBE. That rate is an upper bound, and the pressure can be several powers of ten off, so any etching, onset or end of growth there is unsure. Up to 400 °C the film is etched as MoO3 in only some functionals (350 °C in RPBE), so that may be their error. At 350 °C that gas's vapour pressure is about 1e-16 Pa in rev-vdW-DF2, 1e-20 Pa in r²SCAN+rVV10, 1e-17 Pa in optB88-vdW and 1e-5 Pa in RPBE. Near or below the simulated amounts of O*, DFT's layers rebuild the face or react, so their saturation is unsure, and a real face may go on reacting.", "rev-vdW-DF2": 0.0, "r²SCAN+rVV10": 0.0, "optB88-vdW": 0.0, "RPBE": 0.0}, {"member": "Si2H6", "note": "In the model all sites are alike, and each fragment and top has the best place that was found, so on this face every site can act as the step's edge, and the terraces have no paths of their own. MoO3 or SiO leaves as fast as its vapour pressure in the model allows at 550 to 650 °C in rev-vdW-DF2; 550 to 650 °C in optB88-vdW; 425 to 525 °C in RPBE. That rate is an upper bound, and the pressure can be several powers of ten off, so any etching, onset or end of growth there is unsure. In rev-vdW-DF2 at 100 °C the cycles leave over 1.5 units of adsorbed oxide on each nm². It's crowded by its footprint, a rough rule on which the growth can depend strongly. Near or below the simulated amounts of O*, DFT's layers rebuild the face or react, so their saturation is unsure, and a real face may go on reacting.", "rev-vdW-DF2": 0.0, "r²SCAN+rVV10": 0.0, "optB88-vdW": 0.0, "RPBE": 0.0}, {"member": "SiH4", "note": "In the model all sites are alike, and each fragment and top has the best place that was found, so on this face every site can act as the step's edge, and the terraces have no paths of their own. MoO3 or SiO leaves as fast as its vapour pressure in the model allows at 550 to 650 °C in rev-vdW-DF2; 550 to 650 °C in optB88-vdW; 425 to 525 °C in RPBE. That rate is an upper bound, and the pressure can be several powers of ten off, so any etching, onset or end of growth there is unsure. In rev-vdW-DF2 at 100 °C the cycles leave over 1.5 units of adsorbed oxide on each nm². It's crowded by its footprint, a rough rule on which the growth can depend strongly. Near or below the simulated amounts of O*, DFT's layers rebuild the face or react, so their saturation is unsure, and a real face may go on reacting.", "rev-vdW-DF2": 0.0, "r²SCAN+rVV10": 0.0, "optB88-vdW": 0.0, "RPBE": 0.0}], "agreement": {"margin": 25.0, "all methods but RPBE": {"on_each_member's_sign": {"agree": 0, "disagree": 0, "too_close_to_tell": 12}, "on_each_pair's_order": {"agree": 0, "disagree": 0, "too_close_to_tell": 66}}, "all methods": {"on_each_member's_sign": {"agree": 0, "disagree": 0, "too_close_to_tell": 12}, "on_each_pair's_order": {"agree": 0, "disagree": 0, "too_close_to_tell": 66}}, "r²SCAN+rVV10 against rev-vdW-DF2": {"on_each_member's_sign": {"agree": 0, "disagree": 0, "too_close_to_tell": 12}, "on_each_pair's_order": {"agree": 0, "disagree": 0, "too_close_to_tell": 66}, "mean_difference": 0.0, "mean_absolute_difference_as_percent_of_the_mean_size": null, "mean_absolute_difference_in_changes_between_members_as_percent_of_their_mean_size": null}, "optB88-vdW against rev-vdW-DF2": {"on_each_member's_sign": {"agree": 0, "disagree": 0, "too_close_to_tell": 12}, "on_each_pair's_order": {"agree": 0, "disagree": 0, "too_close_to_tell": 66}, "mean_difference": 0.0, "mean_absolute_difference_as_percent_of_the_mean_size": null, "mean_absolute_difference_in_changes_between_members_as_percent_of_their_mean_size": null}, "RPBE against rev-vdW-DF2": {"on_each_member's_sign": {"agree": 0, "disagree": 0, "too_close_to_tell": 12}, "on_each_pair's_order": {"agree": 0, "disagree": 0, "too_close_to_tell": 66}, "mean_difference": 0.0, "mean_absolute_difference_as_percent_of_the_mean_size": null, "mean_absolute_difference_in_changes_between_members_as_percent_of_their_mean_size": null}}}]}